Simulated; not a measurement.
{"formula": "Y6Ru5Cu", "space_group": "Immm", "property": "orbital make-up of the electronic states", "method": {"name": "r²SCAN, with Löwdin's projections of the states", "program": "our DFT code", "known_error": "In our tests on 61 crystals, our DFT code and VASP agreed within 0.05 eV on a centre and 1 point on a share nine times in ten, but another choice of orbitals often changes a share by 10 to 60% of itself, and typically moves a centre by 0.1 eV, or by 0.3 for an early metal's d and 0.7 for a metal's p."}, "notes": ["Our DFT code projects the states on free atoms' orbitals, made orthogonal by Löwdin's method, and our own script averages over energy, so counts and shares are approximate.", "A shell's centre is the mean energy of the middle 80% of its filled states, over all its element's atoms, and its marks are the means around their 10% and 90% points. Its count includes its share of the bonds, so a formally empty shell has one too.", "Energies are from the Fermi level, and states are counted down to −12 eV, or −17 for Y 4d. A shell may have gaps between its marks, so its centre is a mean and needn't be a level. Weight in a distant band can pull a mark far out, and the centre too.", "Densities of states are of both spins, and are converged to about 5%, except beside narrow peaks and in dips. Those at the Fermi level are averaged over about 0.1 eV, so beside a steep edge they take in its tail.", "The rest of the states lies in shells that aren't named, such as most elements' outer s, or in no orbital, as between the atoms. Most metals' empty p shells aren't projected on, so their neighbours' counts and shares take in part of that weight.", "The d shell of Y is wide enough to take in part of the neighbours' states, so its weight in the filled states and at the Fermi level can be too high."], "structure": {"cell": {"a": 4.821, "b": 6.818, "c": 14.387}, "sites": [["Y", "4g", 0, 0.2446, 0], ["Y", "8l", 0, 0.2532, 0.3312], ["Ru", "2b", 0, 0.5, 0.5], ["Ru", "4i", 0, 0, 0.1656], ["Ru", "4j", 0.5, 0, 0.3344], ["Cu", "2c", 0.5, 0.5, 0]], "relaxed_in": "r²SCAN", "starting_structure": "a guess, made by putting other elements into a known structure and scaling its cell"}, "values": {"filled_shells": {"Y 4d": {"electrons_per_atom": 2.1, "centre_eV": -1.86, "lower_mark_eV": -3.2, "upper_mark_eV": -0.5}, "Ru 4d": {"electrons_per_atom": 7.5, "centre_eV": -1.49, "lower_mark_eV": -2.6, "upper_mark_eV": -0.6}, "Cu 3d": {"electrons_per_atom": 9.7, "centre_eV": -3.09, "lower_mark_eV": -3.3, "upper_mark_eV": -2.3}}, "states_at_the_fermi_level_per_eV_per_atom": 0.53, "mean_states_per_eV_per_atom_in_ranges_from_the_fermi_level": {"−1.5 to 0 eV": 1.56, "−0.3 to 0 eV": 0.58, "0 to 0.3 eV": 0.46, "0 to 1.5 eV": 0.43}, "shares_at_the_fermi_level_percent": {"Y 4d": 38, "Ru 4d": 38, "Cu 3d": 1, "the rest": 23}, "states_at_the_fermi_level_per_eV_per_atom_of_its_element": {"Y 4d": 0.4, "Ru 4d": 0.48, "Cu 3d": 0.083}}, "ground_state": {"method": "r²SCAN", "program": "our DFT code", "energy_above_hull_meV_per_atom": 14, "magnetic_order": "none"}, "notes_on_the_results": {"notes": ["Within 1.5 eV of the Fermi level the density of states, per eV and atom and averaged over about 0.1 eV, is highest (2.65) at −1.40 eV. It stays above half of that from −1.78 to −0.53 eV, which reaches beyond those 1.5 eV. Within 1.5 eV of the Fermi level it is lowest (0.33) at +0.50 eV."]}, "run_times": {"this_property": ["Our DFT code, r²SCAN single point with density of states (12 atoms, 8×8×8 k-mesh, 15×15×15 k-mesh for the density of states): 2.6 min on 16 vCPUs (Intel Xeon)."]}}